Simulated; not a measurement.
{"material": "Fm-3m HfN(100) on F-43m LiZnN(100)", "family": "metals on semiconductors and insulators", "design": {"substrate": "LiZnN", "film": "HfN", "fit": 1}, "method": "One abrupt interface between two stoichiometric slabs in vacuum, at 0 K, with the film strained to the substrate. Indices are on the axes of each space group's standard setting. Each crystal was relaxed beforehand in r²SCAN+rVV10 in VASP. The learned potential PET-MAD ranked its faces and endings, and with D3 chose the arrangement, and but for magnetic metals and some other magnets set the film's thinning and inner displacements and each slab's far face, which DFT holds as they are. r²SCAN+rVV10 in our DFT code (PAW, 480 eV, dipole correction) relaxed up to 6 Å on each side of the interface, and the same atoms of each slab alone, for up to three pairs of endings. The values are those of the pair with the highest work of separation less the cost of its two cuts, which is the potential's less what the bare slabs gain in DFT. Band edges are those of the unstrained bulk crystals in HSE06, plus any spin–orbit shift from r²SCAN in VASP, lined up by the atoms' potentials in each slab's middle, and followed to the interface along any field there.", "check_against_measurements": {"summary": "The barriers were compared with published measurements on 249 pairs, whatever face was measured and with a pair's two barriers related by its measured gap, and were 0.45 eV off for electrons and 0.53 for holes (root mean square), with the largest misses on wide gaps. Their differences between two substrates under one metal beat predicting none, though for electrons only narrowly without the gaps of over 5 eV, but those between two metals on one substrate didn't: they were 0.44 eV off against 0.38, though 70% of those measured at 0.2 eV or more had the right sign. The works were compared with those of 62 pairs, mostly from liquid drops on ceramics or glass and then raised by 28% (the median by which the solid metals' calculated surface energies exceed their liquids' measured surface tensions), and were 0.76 J/m² too high on average, most of all on nitrides, SiC and diamond, and their differences were worse than predicting none (1.04 against 0.54 J/m²). The dipole is unchecked. Where two metals' barriers were calculated to differ by 0.65 eV or more, the measured difference was typically a third of that, so a ranking of metals is the calculation's, and may not hold in real contacts. The 25 electron barriers that were calculated at 0.6 eV or less, with 1.5 eV or more for holes, were 0.5 eV too low on average. About a fifth of the library was added after this comparison: most of its magnets, ordered alloys and semimetals, every crystal of over 24 atoms, and those with Pr, Nd or a noble gas. Eleven electron barriers with those metals, seven of them Cr's, were then 0.77 eV off, or 0.43 without Cr on BN, which was 2.2 eV too low. Three more were stopped unfinished.", "properties": {"electron barrier": {"bar": "missed, with an error in a change of substrate of 0.63 eV, against a bar of 0.40 and 1.31 for predicting no change", "least_change_taken_as_resolved": "0.65 eV"}, "hole barrier": {"bar": "missed, with an error in a change of substrate of 0.80 eV, against a bar of 0.40 and 1.71 for predicting no change", "least_change_taken_as_resolved": "0.8 eV"}}, "failed": {"a barrier's change between two metals on one substrate": "an error of 0.44 eV, against a bar of 0.40 and 0.38 for predicting no change", "work of separation": "an error in a change of 1.04 J/m², against a bar of 0.45 and 0.54 for predicting no change"}}, "known_limit": "Against measurements of liquid metals on crystals with a gap, this method's works of separation did worse than predicting no change. They are those of ideal, clean faces, and can be many times the measured ones, above all on diamond, SiC and nitrides. Our DFT code often warns that a k-mesh, which is shifted off Γ, lacks the crystal's symmetry. For 107 bulk crystals with that warning, the HSE06 gaps were within 0.1 eV of VASP's. Its effect on the slabs is untested.", "warnings": ["Nothing tests how far the two crystals would react in time, or whether this interface could be grown. Other faces, endings or oxygen contents can give very different values."], "caution": "Some of these results are doubtful; see the notes after them.", "substrate": {"formula": "LiZnN", "space_group": "F-43m", "lattice_lengths_A": [4.86, 4.86, 4.86], "face": "(100)", "cells_in_the_ending": 2, "outer_planes_before_relaxing": "LiZn, N₂ at 1.2 Å, Li₂Zn₂ at 2.4 Å", "on_the_relaxed_bare_face": "each element's outermost atom lies at a depth of 0.0 Å for Zn, 0.4 Å for N and 0.5 Å for Li", "hse06_gap_eV": 1.9, "r2scan_rvv10_gap_without_spin_orbit_coupling_eV": 1.03, "spin_orbit_coupling_included": true, "bare_ionisation_energy_eV": 4.59, "bare_electron_affinity_eV": 2.69}, "film": {"formula": "HfN", "space_group": "Fm-3m", "lattice_lengths_A": [4.514, 4.514, 4.514], "face": "(100)", "cells_in_the_ending": 1, "outer_planes_before_relaxing": "HfN, HfN at 2.3 Å", "on_the_relaxed_bare_face": "each element's outermost atom lies at a depth of 0.0 Å for N and 0.2 Å for Hf", "note": "The lattice lengths are the unstrained crystal's, and the bare levels the strained film's.", "bare_work_function_eV": 2.36}, "fit": "5 cells of HfN(100) on 4 of LiZnN(100), with [031] along [01-1], in 47.2 Å² and 168 atoms; the film is strained by −3.7% and −3.7% in the plane and +1.3% along its normal", "values": {"electron_barrier_eV": 0.15, "hole_barrier_eV": 1.75, "work_of_separation_J_per_m2": 2.52, "shortest_distance_across_A": 2.0, "interface_dipole_eV": -0.49}, "standard_errors": {"electron_barrier_eV": 0.2, "hole_barrier_eV": 0.2, "interface_dipole_eV": 0.2}, "definitions": {"electron_barrier_eV": "The substrate's conduction edge less the Fermi level.", "hole_barrier_eV": "The Fermi level less the substrate's valence edge.", "work_of_separation_J_per_m2": "The energy to part the interface into two relaxed slabs, with the film still strained.", "shortest_distance_across_A": "The shortest distance between an atom of the substrate and one of the film.", "interface_dipole_eV": "How far joining raises the film's levels against the substrate's, from where a common vacuum level puts them.", "standard_errors": "Rough allowances for tied endings, a field in a slab, charge in r²SCAN's bands or a semimetal's gap on the k-mesh. They aren't statistical, and leave out the method's own error."}, "search": ["the learned potential PET-MAD, with D3's dispersion, relaxed 32 placings, and has a work of separation of 2.26 J/m² for this one", "LiZnN(100) is made neutral by a partly filled outer plane, and ends, before relaxing and in 2 cells of its face, in LiZn, N₂ at 1.2 Å, Li₂Zn₂ at 2.4 Å", "HfN ends, before relaxing and in one cell of its face, in HfN, HfN at 2.3 Å"], "other_endings": [], "bonding": "shortest distance across 2.00 Å (Hf–N, the film's atom first); contacts within 1.17 times their covalent radii and 0.7 Å of both atoms' shortest: Hf–N 8.5 per nm² at 2.00–2.11 Å, N–Li 6.4 per nm² at 2.11–2.21 Å, N–Zn 2.1 per nm² at 2.23 Å, Hf–Li 4.2 per nm² at 2.67–2.70 Å, Hf–Zn 2.1 per nm² at 2.83 Å", "structure": {"cell_A": [[0.0, 6.873, 0.0], [-6.873, 0.0, 0.0], [0.0, 0.0, 48.0]], "symbols": "Li Zn N N Li Zn Li Zn N N Li Zn Li Zn N N Li Zn Li Zn N N Li Zn Li Zn N N Li Zn Li Zn N N Li Zn Li Zn N N Li Zn Li Zn N N Li Zn Li Zn N N Li Zn Li Zn N N Li Zn Li Zn N N Li Zn Li Zn N N Li Zn Li Zn N N Li Zn Li Zn N N Li Zn Li Zn N N Li Zn Li Zn N N Li Zn Li Zn N N Li Zn Li Zn N N Li Zn Hf N Hf N Hf N Hf N Hf N Hf N Hf N Hf N Hf N Hf N Hf N Hf N Hf N Hf N Hf N Hf N Hf N Hf N Hf N Hf N Hf N Hf N Hf N Hf N Hf N Hf N Hf N Hf N Hf N Hf N", "substrate_atoms": 108, "positions_from_the_learned_potential_A": [[-2.58, 1.72, 6.64], [-6.84, 6.87, 6.91], [-1.73, 0.0, 7.51], [-5.16, 0.0, 7.67], [-6.68, 0.0, 9.16], [-5.08, 1.72, 8.66], [-3.4, 0.0, 8.59], [-1.6, 1.72, 8.84], [-6.86, 1.72, 10.12], [-3.39, 1.72, 9.97], [-5.14, 1.72, 11.2], [-3.42, 6.87, 11.17], [-1.72, 1.72, 11.25], [-0.0, 6.87, 11.37], [-5.15, 0.0, 12.47], [-1.72, 0.0, 12.47], [-3.44, 3.44, 13.69], [-1.72, 1.72, 13.69], [-0.0, 3.44, 13.69], [-5.15, 1.72, 13.69], [-3.44, 1.72, 14.9], [-0.0, 1.72, 14.9], [-1.72, 1.72, 16.12], [-0.0, 3.44, 16.12], [-5.15, 1.72, 16.12], [-3.44, 3.44, 16.12], [-1.72, 3.44, 17.33], [-5.15, 3.44, 17.33], [0.0, 0.0, 18.55], [-5.15, 1.72, 18.55], [-3.44, 0.0, 18.55], [-1.72, 1.72, 18.55], [-0.0, 1.72, 19.76], [-3.44, 1.72, 19.76], [-5.15, 1.72, 20.98], [-3.44, 0.0, 20.98], [-1.72, 1.72, 20.98], [0.0, 0.0, 20.98], [-5.15, 0.0, 22.19], [-1.72, 0.0, 22.19], [-3.42, 0.01, 23.35], [-1.74, 1.71, 23.38], [-6.87, 6.87, 23.29], [-5.12, 1.72, 23.39], [-3.41, 1.65, 24.58], [-6.81, 1.78, 24.71], [-1.81, 2.04, 25.76], [-6.76, 6.84, 25.62], [-4.88, 2.09, 25.88], [-3.82, 0.04, 25.68], [-0.49, 6.16, 27.47], [-4.49, 0.58, 27.46], [-2.28, 0.16, 27.75], [-6.58, 1.29, 27.64], [-2.58, 5.16, 6.64], [-6.84, 3.43, 6.91], [-1.73, 3.44, 7.51], [-5.16, 3.44, 7.67], [-6.68, 3.44, 9.16], [-5.08, 5.16, 8.66], [-3.4, 3.44, 8.59], [-1.6, 5.16, 8.84], [-6.86, 5.16, 10.12], [-3.39, 5.16, 9.97], [-5.14, 5.15, 11.2], [-3.42, 3.44, 11.17], [-1.72, 5.15, 11.25], [-0.0, 3.44, 11.37], [-5.15, 3.44, 12.47], [-1.72, 3.44, 12.47], [-3.44, 6.87, 13.69], [-1.72, 5.15, 13.69], [-0.0, 6.87, 13.69], [-5.15, 5.15, 13.69], [-3.44, 5.15, 14.9], [-0.0, 5.15, 14.9], [-1.72, 5.15, 16.12], [-0.0, 6.87, 16.12], [-5.15, 5.15, 16.12], [-3.44, 6.87, 16.12], [-1.72, 6.87, 17.33], [-5.15, 6.87, 17.33], [-0.0, 3.44, 18.55], [-5.15, 5.15, 18.55], [-3.44, 3.44, 18.55], [-1.72, 5.15, 18.55], [-0.0, 5.15, 19.76], [-3.44, 5.15, 19.76], [-5.15, 5.15, 20.98], [-3.44, 3.44, 20.98], [-1.72, 5.15, 20.98], [-0.0, 3.44, 20.98], [-5.15, 3.44, 22.19], [-1.72, 3.44, 22.19], [-3.44, 3.43, 23.69], [-1.75, 5.14, 23.32], [-0.0, 3.43, 23.36], [-5.14, 5.15, 23.43], [-3.45, 5.24, 24.66], [-0.05, 5.19, 24.51], [-1.68, 5.37, 25.67], [-6.61, 3.7, 25.77], [-5.46, 5.64, 27.64], [-3.69, 4.44, 26.54], [-1.54, 2.1, 27.65], [-5.36, 3.54, 27.29], [-3.56, 2.38, 27.74], [-1.53, 4.14, 27.69], [-3.76, 2.72, 41.12], [-5.82, 3.4, 41.36], [-5.82, 3.4, 38.94], [-3.76, 2.71, 38.94], [-3.76, 2.71, 36.65], [-5.82, 3.4, 36.65], [-5.82, 3.4, 34.34], [-3.76, 2.71, 34.41], [-3.78, 2.7, 32.11], [-5.82, 3.4, 31.99], [-5.75, 3.43, 29.39], [-3.77, 2.69, 29.81], [-1.01, 4.09, 41.12], [-3.07, 4.78, 41.36], [-3.07, 4.78, 38.94], [-1.01, 4.09, 38.94], [-1.01, 4.09, 36.65], [-3.07, 4.78, 36.65], [-3.08, 4.78, 34.31], [-1.01, 4.09, 34.41], [-0.99, 4.09, 32.13], [-3.07, 4.77, 32.04], [-3.1, 4.78, 29.9], [-0.96, 4.09, 29.82], [-2.38, 6.84, 41.12], [-4.44, 0.65, 41.36], [-4.45, 0.65, 38.94], [-2.38, 6.84, 38.94], [-2.39, 6.84, 36.65], [-4.45, 0.65, 36.65], [-4.45, 0.65, 34.34], [-2.39, 6.84, 34.42], [-2.39, 6.85, 32.13], [-4.45, 0.65, 32.0], [-4.45, 0.61, 29.57], [-2.4, 6.85, 29.83], [-6.51, 1.34, 41.12], [-1.69, 2.03, 41.36], [-1.7, 2.03, 38.94], [-6.51, 1.34, 38.94], [-6.51, 1.34, 36.65], [-1.7, 2.03, 36.65], [-1.7, 2.02, 34.34], [-6.51, 1.34, 34.41], [-6.5, 1.34, 32.12], [-1.69, 2.03, 32.04], [-1.68, 2.05, 29.72], [-6.47, 1.36, 29.84], [-5.13, 5.46, 41.12], [-0.32, 6.15, 41.36], [-0.32, 6.15, 38.94], [-5.13, 5.46, 38.94], [-5.14, 5.46, 36.65], [-0.32, 6.15, 36.65], [-0.32, 6.15, 34.33], [-5.14, 5.46, 34.41], [-5.16, 5.46, 32.11], [-0.33, 6.16, 31.99], [-0.38, 6.14, 29.59], [-5.17, 5.45, 29.79]], "relaxed_positions_A": [[-2.58, 1.72, 6.64], [-6.84, 6.87, 6.91], [-1.73, 0.0, 7.51], [-5.16, 0.0, 7.67], [-6.68, 0.0, 9.16], [-5.08, 1.72, 8.66], [-3.4, 0.0, 8.59], [-1.6, 1.72, 8.84], [-6.86, 1.72, 10.12], [-3.39, 1.72, 9.97], [-5.14, 1.72, 11.2], [-3.42, 6.87, 11.17], [-1.72, 1.72, 11.25], [-0.0, 6.87, 11.37], [-5.15, 0.0, 12.47], [-1.72, 0.0, 12.47], [-3.44, 3.44, 13.69], [-1.72, 1.72, 13.69], [0.0, 3.44, 13.69], [-5.15, 1.72, 13.69], [-3.44, 1.72, 14.9], [0.0, 1.72, 14.9], [-1.72, 1.72, 16.12], [0.0, 3.44, 16.12], [-5.15, 1.72, 16.12], [-3.44, 3.44, 16.12], [-1.72, 3.44, 17.33], [-5.15, 3.44, 17.33], [0.0, 0.0, 18.55], [-5.15, 1.72, 18.55], [-3.44, 0.0, 18.55], [-1.72, 1.72, 18.55], [0.0, 1.72, 19.76], [-3.44, 1.72, 19.76], [-5.15, 1.72, 20.98], [-3.44, 0.0, 20.98], [-1.72, 1.72, 20.98], [0.0, 0.0, 20.98], [-5.15, 0.0, 22.19], [-1.72, 0.0, 22.19], [-3.42, 0.01, 23.36], [-1.74, 1.71, 23.41], [-6.86, 6.89, 23.31], [-5.12, 1.72, 23.39], [-3.44, 1.67, 24.58], [-6.82, 1.72, 24.67], [-1.82, 2.07, 25.8], [-6.74, 6.83, 25.64], [-5.0, 2.1, 25.83], [-3.82, 0.07, 25.7], [-0.42, 6.19, 27.51], [-4.51, 0.53, 27.5], [-2.31, 0.06, 27.78], [-6.63, 1.3, 27.66], [-2.58, 5.16, 6.64], [-6.84, 3.43, 6.91], [-1.73, 3.44, 7.51], [-5.16, 3.44, 7.67], [-6.68, 3.44, 9.16], [-5.08, 5.16, 8.66], [-3.4, 3.44, 8.59], [-1.6, 5.16, 8.84], [-6.86, 5.16, 10.12], [-3.39, 5.16, 9.97], [-5.14, 5.15, 11.2], [-3.42, 3.44, 11.17], [-1.72, 5.15, 11.25], [-0.0, 3.44, 11.37], [-5.15, 3.44, 12.47], [-1.72, 3.44, 12.47], [-3.44, 6.87, 13.69], [-1.72, 5.15, 13.69], [0.0, 6.87, 13.69], [-5.15, 5.15, 13.69], [-3.44, 5.15, 14.9], [0.0, 5.15, 14.9], [-1.72, 5.15, 16.12], [0.0, 6.87, 16.12], [-5.15, 5.15, 16.12], [-3.44, 6.87, 16.12], [-1.72, 6.87, 17.33], [-5.15, 6.87, 17.33], [0.0, 3.44, 18.55], [-5.15, 5.15, 18.55], [-3.44, 3.44, 18.55], [-1.72, 5.15, 18.55], [0.0, 5.15, 19.76], [-3.44, 5.15, 19.76], [-5.15, 5.15, 20.98], [-3.44, 3.44, 20.98], [-1.72, 5.15, 20.98], [0.0, 3.44, 20.98], [-5.15, 3.44, 22.19], [-1.72, 3.44, 22.19], [-3.43, 3.45, 23.69], [-1.71, 5.15, 23.33], [0.01, 3.42, 23.43], [-5.15, 5.16, 23.44], [-3.45, 5.28, 24.62], [-0.01, 5.21, 24.48], [-1.67, 5.35, 25.69], [-6.79, 3.75, 25.9], [-5.41, 5.59, 27.64], [-3.73, 4.36, 26.39], [-1.67, 1.93, 27.73], [-5.36, 3.48, 27.3], [-3.64, 2.34, 27.75], [-1.68, 3.96, 27.57], [-3.76, 2.67, 41.19], [-5.82, 3.36, 41.43], [-5.83, 3.36, 39.01], [-3.76, 2.67, 39.01], [-3.76, 2.67, 36.72], [-5.83, 3.36, 36.72], [-5.83, 3.35, 34.4], [-3.77, 2.67, 34.46], [-3.79, 2.65, 32.14], [-5.83, 3.36, 32.1], [-5.78, 3.39, 29.37], [-3.81, 2.65, 29.86], [-1.01, 4.05, 41.19], [-3.07, 4.73, 41.43], [-3.08, 4.73, 39.01], [-1.01, 4.04, 39.01], [-1.02, 4.04, 36.72], [-3.08, 4.73, 36.72], [-3.08, 4.73, 34.36], [-1.01, 4.04, 34.47], [-1.0, 4.04, 32.13], [-3.09, 4.72, 32.06], [-3.11, 4.73, 29.89], [-0.97, 4.05, 29.89], [-2.39, 6.79, 41.19], [-4.45, 0.61, 41.43], [-4.45, 0.61, 39.01], [-2.39, 6.79, 39.01], [-2.39, 6.79, 36.72], [-4.45, 0.61, 36.72], [-4.46, 0.61, 34.39], [-2.39, 6.79, 34.47], [-2.39, 6.8, 32.14], [-4.46, 0.59, 32.07], [-4.47, 0.57, 29.57], [-2.42, 6.78, 29.88], [-6.51, 1.3, 41.19], [-1.7, 1.98, 41.43], [-1.7, 1.98, 39.01], [-6.51, 1.29, 39.01], [-6.51, 1.29, 36.72], [-1.7, 1.98, 36.72], [-1.7, 1.98, 34.39], [-6.52, 1.29, 34.46], [-6.51, 1.3, 32.13], [-1.71, 1.98, 32.1], [-1.72, 2.0, 29.73], [-6.5, 1.32, 29.89], [-5.13, 5.42, 41.19], [-0.32, 6.11, 41.43], [-0.33, 6.11, 39.01], [-5.14, 5.42, 39.01], [-5.14, 5.42, 36.72], [-0.33, 6.11, 36.72], [-0.32, 6.11, 34.39], [-5.14, 5.42, 34.46], [-5.17, 5.42, 32.14], [-0.34, 6.11, 32.08], [-0.37, 6.09, 29.56], [-5.18, 5.4, 29.83]], "largest_force_eV_per_A": 0.05}, "notes_on_the_results": {"warnings": ["LiZnN's bare levels, and so the dipole, are those of its partly filled plane, and may be far from a real surface's. So may the line-up, where the crystals hardly bond.", "The Fermi level has reached r²SCAN's own conduction band, whose carriers hold it back, so the barriers are less sure. The edges are read just behind the relaxed atoms.", "The joined cell has rearranged, moving an atom of Zn in LiZnN by 2.1 Å, and another search could end elsewhere.", "Alone, the slab of LiZnN has rearranged, moving an atom of Li by 2.2 Å. Its bare levels are that slab's, and the work is measured against it."]}, "run_times": ["structure search with the learned potential PET-MAD and D3 (168 atoms): 507 s on 16 vCPUs (AMD EPYC).", "r²SCAN+rVV10 potentials and edges of a bulk crystal in our DFT code (3 atoms): 3 s on 16 vCPUs (AMD EPYC).", "HSE06 band edges of a bulk crystal in our DFT code (3 atoms): 5 s on 16 vCPUs (AMD EPYC).", "r²SCAN+rVV10 relaxation of a slab in our DFT code, 3 runs (60 to 168 atoms): 66 to 517 s each on 16 vCPUs (AMD EPYC, Intel Xeon).", "r²SCAN+rVV10 single point of a slab in our DFT code (168 atoms): 260 s on 60 vCPUs (AMD EPYC).", "r²SCAN+rVV10 single point of a slab in our DFT code (108 atoms): 117 s on 16 vCPUs (AMD EPYC).", "r²SCAN+rVV10 single point of a slab in our DFT code (60 atoms): 498 s on 16 vCPUs (AMD EPYC)."]}